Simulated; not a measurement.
{"property": "how strain changes a point defect's energies", "host": "θ-Al2O3", "formula": "Al2O3", "defect": "F on a site of O paired with Mg on a site of Al", "symbol": "F_O–Mg_Al", "method": "Plane-wave PAW DFT, in a supercell of 190 sites with one k-point away from Γ, Gaussian smearing of 0.01 eV and no symmetry, at 0 K and without vibrations, dispersion or spin–orbit coupling. Each charge starts from its own lowest site, structure and spin, which a search of many sites, rebonded shapes and random moves had found in r²SCAN and HSE06, without strain and with an older build. HSE06 relaxed the atoms to 0.005 eV/Å without strain, and to 0.01 at each strain of the series. DD-r²SCAN, r²SCAN and HSEsol each moved the atoms again, without strain. Each method has its own lattice and elastic constants, and its cutoff's middle is 510 eV in HSE06, 570 eV in DD-r²SCAN, 570 eV in r²SCAN and 570 eV in HSEsol. DD-r²SCAN is a dielectric-dependent global hybrid on r²SCAN, whose 33.2% of exact exchange is the inverse of r²SCAN's optical permittivity. Each relaxed cell was searched for lower electronic states, with an open shell's net spin held. A strained one starts from the unstrained structure and magnetic order, so another form may come lower under strain. Dipoles come from the stress less the perfect supercell's, averaged over the defect's own symmetry. Charged formation energies have Kumagai and Oba's correction, with r²SCAN's static permittivity and its slope in the strain. Their dipoles take the band edge's own slope, in place of the program's estimated offset.", "known_error": "Against measurements, and as a share of their mean size, HSE06 missed the volumes of 12 dopants in Si, Ge, GaAs and diamond by 20% on average, the pressure shifts of 16 levels in Si, Ge, GaAs and InP by 19%, and the traceless dipoles of 6 defects in Si and diamond by 26%, with every clear sign right. Most of those levels' shifts are largely the band's own. No other host was checked, and so no oxide or nitride.", "definitions": "Strain and stress are positive in tension. The conventional cell's a lies along x and its b in the plane of x and y, and tensors are listed as xx, yy, zz, yz, xz and xy. The elastic dipole is minus the formation energy's slope in the strain, with the atoms' chemical potentials fixed. The relaxation volume is that energy's slope in the pressure, where 1 Å³ is 6.24 meV/GPa. It's the crystal's change of volume at a fixed number of sites. An atom's listed neighbours are only its nearest, and may leave out bonds that are over about a tenth longer. A charged defect's values depend on where its electrons go, and have the Fermi level tied to the valence band's top unless they name the conduction band. Where a strain splits either edge, dipoles and slopes take its mean, while the series takes the highest valence state and the lowest conduction one. Under biaxial strain the crystal is a film on the named plane with a free face, and under uniaxial stress a bar along the named direction with free sides, both by linear elasticity. The values hold only for the printed form and its copies under the host's symmetry. Any form on an unlike site or along an unlike bond wasn't strained, though it can lie close in energy and have slopes of the other sign.", "notes": ["All the methods share a supercell and k-point that needn't have the host's symmetry. Where an unpaired electron has nearly equal orbitals to choose from, that can pick one or turn the dipole.", "r²SCAN has no value for the charge +1, since a carrier spread over the supercell."], "host_crystal": {"space_group": "C2/m", "a_b_c_Å": {"HSE06": [11.802, 2.908, 5.615], "DD-r²SCAN": [11.706, 2.886, 5.578], "r²SCAN": [11.809, 2.91, 5.621], "HSEsol": [11.719, 2.894, 5.59]}, "β_in_HSE06_degrees": 104.1, "volume_per_atom_Å3": {"HSE06": 9.35, "DD-r²SCAN": 9.14, "r²SCAN": 9.37, "HSEsol": 9.19}, "bulk_modulus_GPa": {"HSE06": 203, "DD-r²SCAN": 219, "r²SCAN": 203, "HSEsol": 208}, "elastic_constants_in_HSE06_GPa": {"C11": 295, "C12": 123, "C13": 148, "C15": -30, "C22": 427, "C23": 72, "C25": 16, "C33": 443, "C35": 16, "C44": 81, "C46": 23, "C55": 112, "C66": 132}, "band_gap_eV": {"HSE06": 6.6, "DD-r²SCAN": 8.9, "r²SCAN": 5.57, "HSEsol": 6.65}, "gap_under_pressure_meV_per_GPa": {"HSE06": 45.4, "DD-r²SCAN": 45.2, "r²SCAN": 44.9, "HSEsol": 44.7}, "dipole_to_add_per_unit_charge_for_the_conduction_band_in_HSE06_eV": [8.7, 9.1, 10.5, 0.0, -1.7, 0.0]}, "states": [{"charge": 1, "net_spin_μB": 1, "structure_in_HSE06": {"point_group_within_0.04_Å": "1", "in_words": "One Mg has 5 O at 1.93 to 2.10 Å and 1 F at 2.13 Å, and lies 0.15 Å from a site of Al, which in the perfect crystal has 6 neighbours at a mean 1.92 Å. One F has 1 Al at 1.78 Å, 1 Al at 2.08 Å and 1 Mg at 2.13 Å, and lies 0.16 Å from a site of O, which in the perfect crystal has 3 neighbours at a mean 1.83 Å. The largest moments, in μB, are 0.74 on O.", "nearest_atoms_Å": ["Mg 0.20 -0.77 -0.70", "F -0.20 0.77 0.70", "Al 0.27 0.71 2.42", "O 2.05 -0.76 -0.15", "O -1.74 -0.76 -1.21", "O 0.29 -2.35 -1.97", "O 0.30 0.82 -1.94", "Al 0.18 2.27 -0.70", "O -0.14 -2.34 0.66"]}, "Bader_charges_and_volumes_in_HSE06": "Mg +1.76 e and 4.4 Å³; F -0.93 e and 12.4 Å³; the perfect host's Al +2.58 e and 3.3 Å³; the perfect host's O -1.72 e and 13.4 Å³", "elastic_dipole_eV": {"HSE06": [6.9, 10.9, 9.1, -0.2, 2.9, -0.1], "DD-r²SCAN": [7.4, 11.4, 9.3, -0.2, 3.0, -0.1], "HSEsol": [6.6, 10.7, 8.5, -0.1, 2.9, -0.1]}, "relaxation_volume_Å3": {"HSE06": 7.0, "DD-r²SCAN": 6.8, "HSEsol": 6.5}, "relaxation_volume_with_the_Fermi_level_at_the_conduction_band_Å3": {"HSE06": 14.2, "DD-r²SCAN": 14.0, "HSEsol": 13.7}, "slopes_of_the_formation_energy": {"meV_per_%_of_biaxial_strain": {"(0 0 1)": {"HSE06": -139, "DD-r²SCAN": -147, "HSEsol": -135}}, "meV_per_%_of_strain_under_uniaxial_stress": {"[1 0 0]": {"HSE06": -24, "DD-r²SCAN": -28, "HSEsol": -24}}}}, {"charge": 0, "net_spin_μB": 0, "structure_in_HSE06": {"point_group_within_0.1_Å": "1", "in_words": "One Mg has 5 O at 1.95 to 2.10 Å and 1 F at 2.14 Å, and lies on a site of Al, which in the perfect crystal has 6 neighbours at a mean 1.92 Å. One F has 1 Al at 1.78 Å, 1 Al at 2.06 Å and 1 Mg at 2.14 Å, and lies 0.18 Å from a site of O, which in the perfect crystal has 3 neighbours at a mean 1.83 Å.", "nearest_atoms_Å": ["Mg 0.19 -0.81 -0.66", "F -0.19 0.81 0.67", "Al 0.29 0.72 2.38", "O 2.09 -0.73 -0.22", "O -0.21 -2.31 0.57", "O 0.30 -2.31 -2.03", "O -1.74 -0.72 -1.28", "Al 0.20 2.27 -0.74", "O 0.31 0.83 -1.97"]}, "Bader_charges_and_volumes_in_HSE06": "Mg +1.75 e and 4.4 Å³; F -0.93 e and 12.4 Å³", "elastic_dipole_eV": {"HSE06": [6.3, 9.2, 6.3, -0.5, 1.0, 0.0], "DD-r²SCAN": [6.3, 9.3, 6.2, -0.5, 1.1, 0.0], "r²SCAN": [6.0, 8.9, 5.9, -0.5, 1.1, 0.0], "HSEsol": [6.1, 9.1, 5.9, -0.4, 1.0, 0.0]}, "relaxation_volume_Å3": {"HSE06": 5.7, "DD-r²SCAN": 5.3, "r²SCAN": 5.4, "HSEsol": 5.4}, "slopes_of_the_formation_energy": {"meV_per_%_of_biaxial_strain": {"(0 0 1)": {"HSE06": -125, "DD-r²SCAN": -127, "r²SCAN": -121, "HSEsol": -122}}, "meV_per_%_of_strain_under_uniaxial_stress": {"[1 0 0]": {"HSE06": -24, "DD-r²SCAN": -25, "r²SCAN": -24, "HSEsol": -24}}}}, {"charge": -2, "net_spin_μB": 0, "structure_in_HSE06": {"point_group_within_0.1_Å": "1", "in_words": "One Mg has 5 O at 1.97 to 2.11 Å, and lies on a site of Al, which in the perfect crystal has 6 neighbours at a mean 1.92 Å. One F lies between the sites, with 2 Al at 1.84 to 1.86 Å. One O has 2 Al at 1.74 to 1.89 Å and 1 Mg at 1.97 Å, and lies 0.74 Å from a site of O, which in the perfect crystal has 3 neighbours at a mean 1.83 Å. A site of O, which in the perfect crystal has 3 neighbours at a mean 1.79 Å, is empty, with 2 Al at 1.52 to 1.59 Å and 1 Mg at 1.90 Å from its middle. The host's other largest moves are Al by 0.30 Å.", "nearest_atoms_Å": ["O -0.33 0.77 -0.52", "F 1.95 0.70 -0.42", "Mg 0.12 -0.75 0.66", "Al -2.40 0.61 -0.05", "Al -2.65 -1.99 0.00", "Al -0.10 0.74 -2.24", "Al 3.15 -0.64 -0.02", "Al 3.13 2.09 -0.04", "Al -0.02 2.20 0.67", "O 0.48 -2.26 -0.58", "O 2.03 -0.78 1.41", "O -0.05 -2.29 2.03", "O -0.06 0.83 2.05"]}, "elastic_dipole_eV": {"HSE06": [11.5, 11.0, 18.0, -0.1, -2.8, -3.0], "DD-r²SCAN": [11.5, 11.2, 19.1, -0.1, -3.0, -3.2], "r²SCAN": [11.6, 11.0, 18.2, -0.1, -2.5, -3.0], "HSEsol": [11.2, 11.0, 17.6, -0.1, -2.7, -3.0]}, "relaxation_volume_Å3": {"HSE06": 10.2, "DD-r²SCAN": 9.7, "r²SCAN": 10.3, "HSEsol": 9.7}, "relaxation_volume_with_the_Fermi_level_at_the_conduction_band_Å3": {"HSE06": -4.3, "DD-r²SCAN": -4.8, "r²SCAN": -4.1, "HSEsol": -4.7}, "slopes_of_the_formation_energy": {"meV_per_%_of_biaxial_strain": {"(0 0 1)": {"HSE06": -128, "DD-r²SCAN": -123, "r²SCAN": -130, "HSEsol": -121}}, "meV_per_%_of_strain_under_uniaxial_stress": {"[1 0 0]": {"HSE06": -23, "DD-r²SCAN": -18, "r²SCAN": -24, "HSEsol": -19}}}}], "levels": [{"transition": "(+1/0)", "above_the_valence_band_eV": {"HSE06": 0.16, "DD-r²SCAN": 1.29, "HSEsol": 0.09}, "growth_of_its_distance_from_the_valence_band_meV_per_GPa": {"HSE06": -8, "DD-r²SCAN": -9, "HSEsol": -7}, "growth_of_its_distance_from_the_conduction_band_meV_per_GPa": {"HSE06": 53, "DD-r²SCAN": 54, "HSEsol": 52}}, {"transition": "(0/-2)", "notes": ["These charges' lowest forms are different centres, on unlike sites, along unlike axes or with their parts exchanged. So this level and its shifts hold only if the defect can move from one to the other.", "In r²SCAN it lies outside the gap."], "above_the_valence_band_eV": {"HSE06": 6.43, "DD-r²SCAN": 7.79, "r²SCAN": 5.64, "HSEsol": 6.41}, "growth_of_its_distance_from_the_valence_band_meV_per_GPa": {"HSE06": 14, "DD-r²SCAN": 14, "r²SCAN": 15, "HSEsol": 13}, "growth_of_its_distance_from_the_conduction_band_meV_per_GPa": {"HSE06": 31, "DD-r²SCAN": 31, "r²SCAN": 30, "HSEsol": 31}}], "agreement_of_the_methods": "Each of the defect's volumes and slopes has 3 to 4 methods. Of the 15 that aren't close to zero, they agree on every sign, and their range is a median 7% of the largest size. They agree on the order of the charges' volumes.", "series_in_HSE06": {"hydrostatic_pressure": {"volume_change_%": [-1.5, 0.0, 1.5], "pressure_GPa": [3.14, 0.0, -2.96], "band_gap_eV": [6.74, 6.601, 6.464], "charge_+1": {"change_in_formation_energy_meV": [130, 0, -133], "the_same_at_the_conduction_band_meV": [269, 0, -270], "mean_distance_from_Mg_to_its_5_nearest_O_Å": [2.004, 2.016, 2.028], "mean_distance_from_F_to_its_1_nearest_Al_Å": [1.777, 1.781, 1.786]}, "charge_0": {"change_in_formation_energy_meV": [107, 0, -109], "mean_distance_from_Mg_to_its_5_nearest_O_Å": [2.008, 2.02, 2.032], "mean_distance_from_F_to_its_1_nearest_Al_Å": [1.778, 1.783, 1.787]}, "charge_-2": {"change_in_formation_energy_meV": [192, 0, -195], "mean_distance_from_Mg_to_its_5_nearest_O_Å": [2.026, 2.036, 2.047], "mean_distance_from_F_to_its_2_nearest_Al_Å": [1.856, 1.853, 1.847]}, "(+1/0)_above_the_valence_band_eV": [0.135, 0.157, 0.181], "(0/-2)_between_different_centres_above_the_valence_band_eV": [6.473, 6.431, 6.388]}, "biaxial_strain_on_(0 0 1)": {"strain_%": [-2.0, -1.0, 0.0, 1.0, 2.0], "stress_GPa": [-8.42, -4.26, 0.0, 4.25, 8.42], "volume_change_per_unit_strain": 1.5, "band_gap_eV": [6.832, 6.719, 6.601, 6.475, 6.341], "rise_of_the_valence_top_beyond_its_mean_slope_meV": [-4, 0, 0, 0, -1], "charge_+1": {"change_in_formation_energy_meV": [267, 136, 0, -140, -285], "the_same_at_the_conduction_band_meV": [498, 254, 0, -266, -544], "mean_distance_from_Mg_to_its_5_nearest_O_Å": [1.99, 2.003, 2.016, 2.029, 2.043], "mean_distance_from_F_to_its_1_nearest_Al_Å": [1.781, 1.781, 1.781, 1.781, 1.781]}, "charge_0": {"change_in_formation_energy_meV": [245, 124, 0, -127, -257], "mean_distance_from_Mg_to_its_5_nearest_O_Å": [1.994, 2.007, 2.02, 2.033, 2.047], "mean_distance_from_F_to_its_1_nearest_Al_Å": [1.783, 1.783, 1.783, 1.782, 1.782]}, "charge_-2": {"change_in_formation_energy_meV": [260, 124, 0, -130, -279], "mean_distance_from_Mg_to_its_5_nearest_O_Å": [2.014, 2.025, 2.036, 2.048, 2.06], "mean_distance_from_F_to_its_2_nearest_Al_Å": [1.846, 1.851, 1.853, 1.848, 1.841]}, "(+1/0)_above_the_valence_band_eV": [0.135, 0.145, 0.157, 0.17, 0.185], "(0/-2)_between_different_centres_above_the_valence_band_eV": [6.438, 6.431, 6.431, 6.429, 6.42], "notes": ["At +2%, (0/-2) lies in the conduction band, so the charge -2 isn't stable in the gap there, though the supercell holds it."]}, "uniaxial_stress_along_[1 0 0]": {"strain_%": [-1.0, 0.0, 1.0], "stress_GPa": [-2.06, 0.0, 2.1], "volume_change_per_unit_strain": 0.44, "band_gap_eV": [6.627, 6.601, 6.574], "charge_+1": {"change_in_formation_energy_meV": [23, 0, -24], "the_same_at_the_conduction_band_meV": [49, 0, -51], "mean_distance_from_Mg_to_its_5_nearest_O_Å": [2.012, 2.016, 2.02], "mean_distance_from_F_to_its_1_nearest_Al_Å": [1.78, 1.781, 1.783]}, "charge_0": {"change_in_formation_energy_meV": [24, 0, -24], "mean_distance_from_Mg_to_its_5_nearest_O_Å": [2.016, 2.02, 2.024], "mean_distance_from_F_to_its_1_nearest_Al_Å": [1.781, 1.783, 1.785]}, "charge_-2": {"change_in_formation_energy_meV": [23, 0, -22], "mean_distance_from_Mg_to_its_5_nearest_O_Å": [2.037, 2.036, 2.036], "mean_distance_from_F_to_its_2_nearest_Al_Å": [1.859, 1.853, 1.843]}, "(+1/0)_above_the_valence_band_eV": [0.158, 0.157, 0.157], "(0/-2)_between_different_centres_above_the_valence_band_eV": [6.43, 6.431, 6.432]}}, "run_times": ["HSE06 relaxation and search for lower states of the perfect supercell, in the DFT code (190 atoms): 25 s on one H200.", "HSE06 relaxation and search for lower states, in the DFT code, 3 runs (190 atoms): 25 to 34 s each on one H100.", "HSE06 relaxations and searches for lower states under strain of the perfect supercell, in the DFT code, 3 runs (190 atoms): 43 to 73 s each on one H200.", "HSE06 relaxations and searches for lower states under strain, in the DFT code, 3 runs (190 atoms): 145 to 183 s each on one H100.", "DD-r²SCAN relaxation and search for lower states of the perfect supercell, in the DFT code (190 atoms): 34 s on one H200.", "DD-r²SCAN relaxation and search for lower states, in the DFT code, 3 runs (190 atoms): 35 to 46 s each on one H100.", "r²SCAN relaxation and search for lower states of the perfect supercell, in the DFT code (190 atoms): 121 s on 8 vCPUs (AMD EPYC).", "r²SCAN relaxation and search for lower states, in the DFT code, 3 runs (190 atoms): 116 to 287 s each on 8 vCPUs (AMD EPYC 9755).", "HSEsol relaxation and search for lower states of the perfect supercell, in the DFT code (190 atoms): 33 s on one H200.", "HSEsol relaxation and search for lower states, in the DFT code, 3 runs (190 atoms): 37 to 46 s each on one H100."]}